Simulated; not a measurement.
{"title": "Ordered monolayers of R–OH (R = octyl) on bare Ag(111)", "method": "Plane-wave PAW DFT in VASP 6.6.1, at 0 K with no vibrations. rev-vdW-DF2 relaxed the structures, and r²SCAN+rVV10, optB88-vdW and BEEF-vdW are single points on those. The three vdW-DFs use VASP's recommended PAW datasets at 500 eV, and r²SCAN+rVV10 harder ones at 600 eV. The single points have real-space projectors, a dipole correction and on a metal a finer mesh of k-points than the relaxations. Smearing is Gaussian, of 0.15 eV on a metal and otherwise 0.03, and energies are extrapolated to none. At each density, rigid molecules with extended chains were packed from random starts, the learned potential PET-MAD-S with D3 relaxed and varied the best of those, and DFT relaxed the lowest few. The free molecule is the lowest of up to four conformers, with its chain extended.", "known_errors": "This kind of calculation missed our marks against measured monolayers, each of which was compared at its measured density, or else at the one with the lowest energy per molecule. For 33 layers the change of work function was off by 0.5 to 0.6 eV (69 to 87%, by the functional), mostly too negative, which is about as poor as guessing one value. Only 8 of those were measured from a clean face, and there rev-vdW-DF2 was off by 0.4 eV (56%). The tilts of 22 were off by 23° (109%), mostly too large. The thicknesses of 13 were off by 18%, and the densities of 18 by 19%, both mostly too small. The energies are unchecked. A second, harder search of 55 random layers found a packing over 0.1 eV lower for 3 of them, by up to 0.3 eV (16%). It moved their changes of work function, which depend strongly on the packing, by about 0.14 eV (12%) on average, and by up to 1.6 eV. Finer k-points moved 16 layers' energies by at most 0.02 eV (0.3% on average). The layer is a perfect crystal with at most three molecules in its cell, on a flat face. So small a cell can space the heads unevenly, which overstates a layer's crowding. A real layer has disordered chains, domains and pinholes, and may rebuild the face, as thiolates do on Cu, Ag and Au by binding adatoms. The search started from the stated form of the head, with acidic protons free to move, so another form may be lower. No barrier to forming the layer, or to its falling apart, was calculated. The energies leave out the entropy that a gas loses on binding, and any solvent, so they don't by themselves say which density forms. ", "face": {"name": "bare Ag(111)", "made": "The slab was cut from the bulk crystal, with 4 atomic layers. The lowest 2 are held at the bulk's places. It keeps the lattice constants of r²SCAN+rVV10, and was relaxed again in each layer's own cell."}, "molecule": {"formula": "C₈H₁₈O", "smiles": "OCCCCCCCC", "R": "octyl"}, "equation": "R–OH → RO* + ½ H₂", "notation": "* marks what is on the face, and a negative energy is downhill from the clean face and the gas. A tilt is from the face's normal, and the thickness runs from the clean face's highest atom to each molecule's highest, both other than H, and is averaged over the cell's molecules. The change of work function is that of the vacuum level over the face, against that under the slab.", "layers": [{"molecules_per_nm²": 5.56, "area_per_molecule_Å²": 18.0, "molecules_in_the_cell": 2, "k_points": "6×9", "energy_of_the_equation_per_molecule_eV": {"rev-vdW-DF2": -0.32, "r²SCAN+rVV10": -0.52, "optB88-vdW": -0.68, "BEEF-vdW": 0.22}, "energy_per_area_in_rev-vdW-DF2_eV_per_nm²": -1.8, "change_of_work_function_eV": {"rev-vdW-DF2": -0.78, "r²SCAN+rVV10": -0.65, "optB88-vdW": -0.72, "BEEF-vdW": -0.53}, "work_function_of_the_clean_slab_eV": {"rev-vdW-DF2": 4.77, "r²SCAN+rVV10": 4.53, "optB88-vdW": 4.79, "BEEF-vdW": 4.65}, "tilt_of_each_tail_degrees": [31, 28], "thickness_Å": 10.4, "gauche_bonds_within_the_cell's_tails": 0, "each_molecule's_bonds_to_the_face_Å": ["O–Ag 2.24, O–Ag 2.26, O–Ag 2.34", "O–Ag 2.27, O–Ag 2.31, O–Ag 2.44"], "packings_relaxed_with_the_potential": 80, "DFT's_other_packings_above_it_eV_per_molecule": [0.01, 0.01]}, {"molecules_per_nm²": 4.63, "area_per_molecule_Å²": 21.6, "molecules_in_the_cell": 1, "k_points": "10×10", "energy_of_the_equation_per_molecule_eV": {"rev-vdW-DF2": -0.37, "r²SCAN+rVV10": -0.54, "optB88-vdW": -0.71, "BEEF-vdW": -0.01}, "energy_per_area_in_rev-vdW-DF2_eV_per_nm²": -1.7, "change_of_work_function_eV": {"rev-vdW-DF2": -0.88, "r²SCAN+rVV10": -0.79, "optB88-vdW": -0.84, "BEEF-vdW": -0.67}, "work_function_of_the_clean_slab_eV": {"rev-vdW-DF2": 4.77, "r²SCAN+rVV10": 4.53, "optB88-vdW": 4.78, "BEEF-vdW": 4.64}, "tilt_of_each_tail_degrees": [38], "thickness_Å": 9.7, "gauche_bonds_within_the_cell's_tails": 0, "each_molecule's_bonds_to_the_face_Å": ["O–Ag 2.29, O–Ag 2.30, O–Ag 2.33"], "packings_relaxed_with_the_potential": 53, "DFT's_other_packings_above_it_eV_per_molecule": [0.03, 0.03]}, {"molecules_per_nm²": 3.97, "area_per_molecule_Å²": 25.2, "molecules_in_the_cell": 2, "k_points": "6×6", "energy_of_the_equation_per_molecule_eV": {"rev-vdW-DF2": -0.34, "r²SCAN+rVV10": -0.5, "optB88-vdW": -0.66, "BEEF-vdW": 0.02}, "energy_per_area_in_rev-vdW-DF2_eV_per_nm²": -1.3, "change_of_work_function_eV": {"rev-vdW-DF2": -0.79, "r²SCAN+rVV10": -0.72, "optB88-vdW": -0.79, "BEEF-vdW": -0.6}, "work_function_of_the_clean_slab_eV": {"rev-vdW-DF2": 4.78, "r²SCAN+rVV10": 4.53, "optB88-vdW": 4.8, "BEEF-vdW": 4.64}, "tilt_of_each_tail_degrees": [39, 51], "thickness_Å": 8.8, "gauche_bonds_within_the_cell's_tails": 0, "each_molecule's_bonds_to_the_face_Å": ["O–Ag 2.27, O–Ag 2.32, O–Ag 2.32", "O–Ag 2.27, O–Ag 2.31, O–Ag 2.35"], "packings_relaxed_with_the_potential": 80, "DFT's_other_packings_above_it_eV_per_molecule": [0.01, 0.09]}], "between_the_densities": {"molecules_per_nm²_with_the_lowest_energy_per_molecule": {"rev-vdW-DF2": 4.63, "r²SCAN+rVV10": 4.63, "optB88-vdW": 4.63, "BEEF-vdW": 4.63}, "one_density_is_within_0.05_eV_of_the_lowest_in_every_method": true, "energy_of_each_added_molecule_eV": {"from 3.97 to 4.63 per nm²": {"rev-vdW-DF2": -0.5, "r²SCAN+rVV10": -0.8, "optB88-vdW": -1.0, "BEEF-vdW": -0.2}, "from 4.63 to 5.56 per nm²": {"rev-vdW-DF2": -0.1, "r²SCAN+rVV10": -0.4, "optB88-vdW": -0.5, "BEEF-vdW": 1.4}}, "note": "An added molecule's energy is a small difference between two layers, which magnifies their errors several times."}, "structure_of_one_layer": {"molecules_per_nm²": 4.63, "cell_Å": [[-4.324, 2.496, 0.0], [0.0, -4.993, 0.0], [0.0, 0.0, 36.0]], "atoms_Å": ["Ag -1.44 -0.83 1.00 held", "Ag 0.00 -1.66 3.35 held", "Ag -2.88 0.01 5.73", "Ag -1.38 -0.80 8.10", "Ag -2.88 1.66 1.00 held", "Ag -1.44 0.83 3.35 held", "Ag -0.01 -0.01 5.74", "Ag -2.88 1.59 8.08", "Ag 0.00 -3.33 1.00 held", "Ag -2.88 -1.66 3.35 held", "Ag -1.43 -2.50 5.74", "Ag -0.06 -3.29 8.06", "O -2.93 3.31 9.61", "C -3.28 3.26 10.98", "C -3.60 4.63 11.55", "C -4.12 4.54 12.99", "C -4.45 5.89 13.63", "C -5.05 5.74 15.03", "C -5.37 7.08 15.70", "C -5.98 6.92 17.10", "C -6.28 8.26 17.77", "H -4.16 2.60 11.11", "H -2.45 2.80 11.56", "H -4.35 5.12 10.90", "H -2.69 5.27 11.51", "H -3.39 4.01 13.62", "H -5.03 3.91 12.99", "H -3.54 6.51 13.68", "H -5.16 6.44 12.98", "H -5.97 5.13 14.97", "H -4.36 5.17 15.67", "H -4.45 7.68 15.77", "H -6.07 7.65 15.06", "H -6.91 6.32 17.02", "H -5.29 6.33 17.73", "H -5.36 8.85 17.89", "H -6.98 8.86 17.17", "H -6.73 8.12 18.77"]}, "run_times": ["rev-vdW-DF2 relaxation of a molecule in VASP, with the learned potential PET-MAD-S choosing the steps, 2 runs (27 atoms): 233 to 370 s each on 32 vCPUs (AMD EPYC).", "single points of a molecule in VASP, in rev-vdW-DF2, optB88-vdW, BEEF-vdW (27 atoms): 374 s on 32 vCPUs (AMD EPYC).", "single points of a molecule in VASP, in r²SCAN+rVV10 (27 atoms): 314 s on 32 vCPUs (Intel Xeon).", "rev-vdW-DF2 relaxation of a molecule in VASP, with the learned potential PET-MAD-S choosing the steps (2 atoms): 160 s on 8 vCPUs (AMD EPYC).", "single points of a molecule in VASP, in rev-vdW-DF2, optB88-vdW, BEEF-vdW (2 atoms): 206 s on 8 vCPUs (AMD EPYC).", "single points of a molecule in VASP, in r²SCAN+rVV10 (2 atoms): 183 s on 8 vCPUs (AMD EPYC).", "search over packings with the learned potential PET-MAD-S and D3, 2 runs (72 to 80 atoms): 380 to 394 s each on 32 vCPUs (AMD EPYC, Intel Xeon).", "rev-vdW-DF2 relaxation in VASP, with the learned potential PET-MAD-S choosing the steps, 6 runs (72 to 80 atoms): 707 to 2,155 s each on 32 vCPUs (AMD EPYC, Intel Xeon).", "rev-vdW-DF2 relaxation in VASP, with the learned potential PET-MAD-S choosing the steps, 10 runs (12 to 38 atoms): 238 to 1,604 s each on 16 vCPUs (AMD EPYC, Intel Xeon).", "single points in VASP, in rev-vdW-DF2, optB88-vdW, BEEF-vdW, 3 runs (72 to 80 atoms): 1,773 to 2,183 s each on 32 vCPUs (AMD EPYC, Intel Xeon).", "single points in VASP, in r²SCAN+rVV10, 6 runs (12 to 80 atoms): 1,745 to 3,240 s each on 32 vCPUs (AMD EPYC, Intel Xeon).", "single points in VASP, in rev-vdW-DF2, with spin, 2 runs (72 to 80 atoms): 834 to 1,040 s each on 32 vCPUs (AMD EPYC, Intel Xeon).", "single points in VASP, in rev-vdW-DF2, optB88-vdW, BEEF-vdW, 5 runs (12 to 38 atoms): 1,349 to 2,401 s each on 16 vCPUs (AMD EPYC, Intel Xeon).", "search over packings with the learned potential PET-MAD-S and D3 (38 atoms): 176 s on 16 vCPUs (AMD EPYC).", "single points in VASP, in rev-vdW-DF2, with spin (38 atoms): 642 s on 16 vCPUs (Intel Xeon)."]}